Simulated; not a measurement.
{"formula": "PtP2O6", "space_group": "Pmna", "property": "phonon spectrum", "method": {"name": "harmonic phonons by finite displacements in r²SCAN", "program": "The DFT code for the forces and phonopy 4.13 for the interpolation, with our own scripts for the force constants and sums", "known_error": "In our tests of r²SCAN on insulators without moments, the highest optical frequency at Γ, without any longitudinal shift, was typically 1.3% from the measured one (91 crystals) and the entropy at 298 K 1.2% (62), with nine in ten within about 6 and 4%, but one soft polar mode was 30% too low."}, "notes": ["The force constants are from frozen waves at 8 distinct wavevectors, on a superlattice that is at least 8 Å across.", "The LO–TO splitting is from Born charges and ε∞ found by perturbation theory with r²SCAN.", "The optical frequencies at Γ are without the shift of the longitudinal modes.", "The sums over the modes are given whether or not the crystal survives to each temperature, and leave out anharmonicity and thermal expansion.", "An instability between the calculated wavevectors could be missed, as could a weak one to a uniform strain.", "The Debye temperature is that of a Debye spectrum with the same mean frequency, and can lie far from the usual one, which rests on the sound waves.", "The dispersion's lines are in the reciprocal axes of the conventional cell, and run from Γ up to the wave that doubles the primitive cell. A point with * is interpolated, which is least sure for the lowest branches, and can make a real mode imaginary. At ζ = 0 the longitudinal modes have their shift for that direction. On a superlattice under 10 Å across, a low mode with * can be off by half or more, as one was in our test of HfVGe.", "Wavevectors q are in the reciprocal axes of the conventional cell.", "The values leave out spin–orbit coupling.", "The remaining notes are on the crystal's structure and ground state.", "In our tests on compounds of Rh, Ir, Pd, Pt or Au with oxygen or a halogen, the gap in r²SCAN was typically 30 to 50% narrower than HSE06's, which may itself be too wide.", "With spin–orbit coupling a gap in r²SCAN is usually too narrow, so it needn't be nearer the real one than the gap without."], "caution": "Some of these results are doubtful; see the notes after them.", "values": {"has_imaginary_modes": null, "highest_frequency_cm-1": 1300, "optical_frequencies_at_gamma_cm-1": [49, 66, 76, 89, 89, 122, 135, 192, 232, 237, 250, 254, 269, 276, 296, 332, 344, 352, 368, 368, 391, 416, 425, 428, 438, 481, 497, 532, 558, 561, 563, 580, 596, 652, 668, 672, 677, 812, 812, 918, 919, 1023, 1035, 1041, 1138, 1147, 1172, 1182, 1185, 1211, 1222], "highest_longitudinal_frequency_at_gamma_cm-1": 1285, "frequencies_at_zone_boundary_cm-1": {"q = (1/2, 0, 0)": [17, 17, 47, 47, 74, 74, 82, 82, 118, 118, 227, 227, 233, 233, 266, 266, 281, 281, 339, 339, 368, 368, 372, 372, 424, 424, 431, 431, 509, 509, 547, 547, 564, 564, 587, 587, 661, 661, 675, 675, 812, 812, 918, 918, 1038, 1038, 1142, 1142, 1176, 1176, 1183, 1183, 1217, 1217], "q = (1/2, 0, 1/2)": [31, 31, 66, 66, 87, 87, 103, 103, 190, 190, 232, 232, 248, 248, 268, 268, 281, 281, 329, 329, 354, 354, 379, 379, 382, 382, 472, 472, 476, 476, 505, 505, 519, 519, 648, 648, 663, 663, 749, 749, 752, 752, 982, 982, 1035, 1035, 1086, 1086, 1117, 1117, 1182, 1182, 1222, 1222], "q = (0, 0, 1/2)": [48, 48, 72, 72, 75, 75, 88, 88, 219, 219, 224, 224, 237, 237, 266, 266, 278, 278, 338, 338, 350, 350, 379, 379, 382, 382, 469, 469, 478, 478, 506, 506, 519, 519, 648, 648, 663, 663, 747, 747, 754, 754, 982, 982, 1035, 1035, 1086, 1086, 1117, 1117, 1182, 1182, 1222, 1222], "q = (0, 1/2, 0)": [50, 70, 90, 93, 95, 114, 118, 132, 148, 148, 172, 184, 204, 208, 276, 278, 278, 285, 309, 341, 352, 372, 383, 388, 417, 429, 435, 439, 464, 485, 527, 546, 551, 564, 585, 598, 658, 668, 671, 675, 827, 832, 919, 919, 1025, 1026, 1035, 1062, 1126, 1138, 1175, 1191, 1273, 1300], "q = (1/2, 1/2, 1/2)": [73, 73, 106, 106, 121, 121, 153, 153, 170, 170, 199, 199, 223, 223, 270, 270, 285, 285, 317, 317, 359, 359, 378, 378, 389, 389, 468, 468, 482, 482, 492, 492, 519, 519, 653, 653, 662, 662, 748, 748, 752, 752, 982, 982, 990, 990, 1086, 1086, 1103, 1103, 1181, 1181, 1270, 1270], "q = (0, 1/2, 1/2)": [75, 75, 100, 100, 118, 118, 159, 159, 170, 170, 210, 210, 210, 210, 276, 276, 281, 281, 322, 322, 350, 350, 384, 384, 386, 386, 469, 469, 482, 482, 493, 493, 519, 519, 653, 653, 662, 662, 749, 749, 751, 751, 982, 982, 990, 990, 1086, 1086, 1103, 1103, 1181, 1181, 1270, 1270], "q = (1/2, 1/2, 0)": [76, 76, 91, 91, 92, 92, 119, 119, 164, 164, 178, 178, 194, 194, 281, 281, 296, 296, 305, 305, 377, 377, 378, 378, 422, 422, 437, 437, 472, 472, 538, 538, 559, 559, 591, 591, 663, 663, 672, 672, 830, 830, 919, 919, 1028, 1028, 1045, 1045, 1133, 1133, 1182, 1182, 1287, 1287]}, "dispersion_cm-1": {"(ζ, 0, 0)": {"ζ = 0": [0, 0, 0, 49, 66, 76, 89, 89, 122, 135, 192, 232, 237, 252, 254, 269, 276, 296, 332, 344, 351, 368, 368, 391, 416, 425, 428, 438, 497, 528, 532, 558, 561, 564, 580, 596, 652, 668, 672, 677, 812, 812, 918, 919, 1035, 1041, 1138, 1147, 1172, 1181, 1182, 1185, 1211, 1222], "ζ = 1/4*": [9, 14, 38, 44, 60, 76, 87, 101, 106, 131, 205, 232, 235, 245, 258, 270, 275, 291, 334, 343, 358, 368, 368, 385, 419, 427, 427, 436, 501, 520, 539, 554, 563, 564, 582, 593, 655, 666, 673, 676, 812, 812, 918, 919, 1036, 1040, 1140, 1145, 1173, 1180, 1182, 1185, 1213, 1221], "ζ = 1/2": [17, 17, 47, 47, 74, 74, 82, 82, 118, 118, 227, 227, 233, 233, 266, 266, 281, 281, 339, 339, 368, 368, 372, 372, 424, 424, 431, 431, 509, 509, 547, 547, 564, 564, 587, 587, 661, 661, 675, 675, 812, 812, 918, 918, 1038, 1038, 1142, 1142, 1176, 1176, 1183, 1183, 1217, 1217]}, "(0, ζ, 0)": {"ζ = 0": [0, 0, 0, 49, 66, 76, 89, 89, 122, 135, 192, 236, 237, 250, 254, 269, 277, 296, 332, 344, 351, 368, 368, 405, 416, 425, 428, 438, 481, 497, 532, 558, 561, 563, 580, 596, 652, 668, 672, 677, 812, 826, 918, 919, 1023, 1035, 1041, 1138, 1147, 1172, 1185, 1211, 1222, 1285], "ζ = 1/4*": [32, 56, 68, 72, 81, 91, 97, 120, 127, 141, 196, 206, 211, 230, 268, 276, 277, 289, 321, 340, 353, 372, 377, 389, 428, 429, 429, 430, 474, 496, 539, 542, 552, 554, 591, 599, 659, 661, 675, 678, 821, 829, 919, 919, 1028, 1038, 1043, 1074, 1124, 1136, 1196, 1221, 1247, 1293], "ζ = 1/2": [50, 70, 90, 93, 95, 114, 118, 132, 148, 148, 172, 184, 204, 208, 276, 278, 278, 285, 309, 341, 352, 372, 383, 388, 417, 429, 435, 439, 464, 485, 527, 546, 551, 564, 585, 598, 658, 668, 671, 675, 827, 832, 919, 919, 1025, 1026, 1035, 1062, 1126, 1138, 1175, 1191, 1273, 1300]}, "(0, 0, ζ)": {"ζ = 0": [0, 0, 0, 49, 66, 76, 89, 89, 122, 136, 192, 232, 237, 250, 254, 269, 276, 299, 332, 344, 351, 368, 368, 391, 416, 425, 438, 445, 481, 497, 532, 558, 561, 563, 580, 642, 652, 668, 672, 677, 812, 812, 918, 1010, 1023, 1035, 1041, 1138, 1147, 1182, 1184, 1185, 1211, 1222], "ζ = 1/4*": [36, 37, 44, 74, 80, 80, 89, 103, 145, 185, 203, 234, 236, 244, 260, 268, 280, 286, 332, 336, 349, 369, 371, 384, 397, 398, 461, 466, 479, 495, 520, 524, 529, 536, 623, 646, 657, 674, 691, 699, 795, 802, 948, 1010, 1019, 1045, 1052, 1121, 1133, 1136, 1183, 1184, 1216, 1223], "ζ = 1/2": [48, 48, 72, 72, 75, 75, 88, 88, 219, 219, 224, 224, 237, 237, 266, 266, 278, 278, 338, 338, 350, 350, 379, 379, 382, 382, 469, 469, 478, 478, 506, 506, 519, 519, 648, 648, 663, 663, 747, 747, 754, 754, 982, 982, 1035, 1035, 1086, 1086, 1117, 1117, 1182, 1182, 1222, 1222]}}, "density_of_states": {"bin_width_cm-1": 100, "percent_of_modes": [10, 10, 13, 13, 9, 8, 9, 3, 2, 4, 7, 6, 5]}, "mean_frequency_cm-1": 532, "mean_frequency_by_element_cm-1": {"Pt": 142, "P": 635, "O": 562}, "debye_temperature_of_the_mean_frequency_K": 1020, "widest_gap_cm-1": 86, "branch_groups": [{"branches": 34, "range_cm-1": [0, 564], "kinetic_energy_percent": {"O": 65, "Pt": 17, "P": 17}}, {"branches": 8, "range_cm-1": [580, 832], "kinetic_energy_percent": {"O": 64, "P": 35}}, {"branches": 12, "range_cm-1": [918, 1300], "kinetic_energy_percent": {"O": 72, "P": 28}}], "zero_point_energy_meV_per_atom": 98.9, "vibrational_free_energy_meV_per_atom": {"50 K": 99, "100 K": 97, "200 K": 89, "298 K": 76, "600 K": 5, "1000 K": -139}, "vibrational_entropy_J_per_K_mol_atoms": {"50 K": 1.6, "100 K": 4.4, "200 K": 10.4, "298 K": 15.8, "600 K": 28.7, "1000 K": 40.1}, "isochoric_heat_capacity_J_per_K_mol_atoms": {"50 K": 2.7, "100 K": 6.0, "200 K": 11.6, "298 K": 15.4, "600 K": 21.1, "1000 K": 23.3}, "isochoric_specific_heat_at_298_K_J_per_g_K": 0.392, "mean_on_site_force_constant_N_per_m": {"Pt": 411, "P": 993, "O": 409}, "rms_displacement_along_one_axis_at_298_K_Å": null, "rms_displacement_along_one_axis_at_0_K_Å": null, "rms_displacement_by_axis_at_298_K_Å": null}, "structure": {"cell": {"a": 12.47, "b": 4.584, "c": 4.286}, "sites": [["Pt", "2a", 0, 0, 0], ["P", "4f", 0.1723, 0.5, 0], ["O", "4g", 0.25, 0.3531, 0.25], ["O", "8i", 0.114, 0.264, 0.8277]], "relaxed_in": "r²SCAN", "starting_structure": "a guess, made by putting other elements into another crystal's structure, and relaxing or resizing it with learned potentials"}, "ground_state": {"method": "r²SCAN", "program": "dft", "energy_above_hull_meV_per_atom": 0, "magnetic_order": "none"}, "notes_on_the_results": {"notes": ["The zone's boundary is listed only where a wave doubles the cell. The softest mode there has 42% of its kinetic energy on Pt, 35% on O and 23% on P, and moves the atoms mostly along c.", "A mode at Γ or on the zone's boundary is too soft, beside the calculation's noise, to be sure of its frequency or that it's real, so the displacements are unsettled and may be far off, and the sums at 50 to 200 K are less sure than the rest."]}, "run_times": {"this_property": ["r²SCAN single point (18 atoms, 96 k-points): 19 s on 4 vCPUs (AMD EPYC).", "r²SCAN single point, 71 runs: from 9 s (18 atoms, 96 k-points) to 33 s (36 atoms, 48 k-points) on 16 vCPUs (AMD EPYC), summing to 21 min.", "r²SCAN DFPT permittivity and Born charges with their ground state (18 atoms, 40 k-points, further k-points of its own for the field's response): 14 s on 16 vCPUs (AMD EPYC).", "phonopy, phonon spectrum and thermal properties from given force constants (18 atoms): 5 s on 4 vCPUs (AMD EPYC).", "phonopy, phonon density of states from given force constants (18 atoms): 3 s on 4 vCPUs (AMD EPYC).", "phonopy, phonon dispersion from given force constants (18 atoms): 2 s on 4 vCPUs (AMD EPYC).", "Together these used 5.8 vCPU-hours."]}}